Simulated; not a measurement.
{"formula": "CsBaVO4", "space_group": "Pnma", "property": "lattice thermal conductivity", "of": {"temperature_K": 300}, "method": {"name": "harmonic phonons by finite displacements in r²SCAN", "program": "Our DFT code for the forces and phonopy 4.13 for the interpolation, with our own scripts for the force constants and sums", "known_error": "In our tests of r²SCAN, 11 of 136 crystals with a measured structure had an imaginary mode, and in 7 crystals whose lowest mode was at 20i to 73i cm⁻¹, VASP's lay within 9 cm⁻¹ of it."}, "notes": ["The remaining notes are on the crystal's structure and ground state.", "In a chromate or an alkali metal's vanadate, the gap in r²SCAN can be too wide, as four were by 15 to 23% in our tests."], "caution": "Some of these results are doubtful; see the notes after them.", "structure": {"cell": {"a": 8.1, "b": 6.032, "c": 10.539}, "sites": [["Cs", "4c", 0.1468, 0.25, 0.083], ["Ba", "4c", 0.0006, 0.25, 0.6939], ["V", "4c", 0.2208, 0.25, 0.4147], ["O", "4c", 0.0118, 0.25, 0.4263], ["O", "4c", 0.2965, 0.25, 0.5673], ["O", "8d", 0.2175, 0.5139, 0.8362]], "relaxed_in": "r²SCAN", "starting_structure": "a guess, made by putting other elements into another crystal's structure, and relaxing or resizing it with learned potentials"}, "values": {"conductivity_W_per_m_K": null}, "ground_state": {"method": "r²SCAN", "program": "our DFT code", "energy_above_hull_meV_per_atom": 0, "magnetic_order": "none"}, "notes_on_the_results": {"notes": ["No conductivity was calculated, since the Boltzmann equation needs every phonon to be real.", "There are imaginary modes at 2 of the 8 wavevectors that were calculated. The lowest calculated mode is 39i cm⁻¹ at Γ. It has 58% of its kinetic energy on O and 29% on Ba, and moves the atoms mostly along b. O moves furthest. So the crystal would distort at 0 K, unless zero-point motion prevents it. Heat can make such a structure stable, which harmonic phonons can't show."]}, "run_times": {"this_property": ["Our DFT code, r²SCAN single point (28 atoms, 32 k-points): 48 s on 4 vCPUs (Intel Xeon).", "Our DFT code, r²SCAN single point, 109 runs: from 9 s (28 atoms, 32 k-points) to 68 s (56 atoms, 16 k-points) on 16 vCPUs, summing to 58 min.", "Our DFT code, r²SCAN DFPT permittivity and Born charges with their ground state (28 atoms, 24 k-points, further k-points of its own for the field's response): 20 s on 16 vCPUs (Intel Xeon).", "phonopy, phonon spectrum and thermal properties from given force constants (28 atoms): 13 s on 4 vCPUs (Intel Xeon).", "phonopy, phonon density of states from given force constants (28 atoms): 2 s on 4 vCPUs (Intel Xeon).", "Together these used 16 vCPU-hours."]}}